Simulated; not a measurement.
{"formula": "CrRh3Ga2", "space_group": "P-3m1", "property": "altermagnetism and spin splitting", "method": {"name": "r²SCAN", "program": "dft", "known_error": "Its classing of a given order agreed with a second analysis for all 137 antiferromagnets in our tests, so it is as sure as the calculated order and structure."}, "notes": ["The remaining notes are on the crystal's structure and ground state.", "A non-collinear magnetic order, of which none was calculated, may be lower.", "r²SCAN can give a metal moments that are too large, or that the real one lacks, and can choose the wrong order."], "structure": {"cell": {"a": 4.256, "c": 5.213}, "sites": [["Cr", "1a", 0, 0, 0], ["Rh", "1b", 0, 0, 0.5], ["Rh", "2d", "1/3", "2/3", 0.1774], ["Ga", "2d", "1/3", "2/3", 0.6817]], "relaxed_in": "r²SCAN", "starting_structure": "a guess, made by putting other elements into another crystal's structure, and relaxing or resizing it with learned potentials"}, "values": {"is_altermagnet": false, "largest_spin_moment_within_a_sphere_μB": 3.08}, "ground_state": {"method": "r²SCAN", "program": "dft", "energy_above_hull_meV_per_atom": 0, "magnetic_order": "antiferromagnetic"}, "notes_on_the_results": {"notes": ["In the calculated order, spins are opposed in 2/3 of the Cr–Cr pairs at 4.26 Å and in none at 5.21 Å. The real crystal's pattern can be another.", "It isn't an altermagnet, since a translation takes one spin's atoms to the other's, which makes the two spins' bands the same at every k-point. None of the orders that were searched is one."]}}